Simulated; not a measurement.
{"property": "nucleation of a metal on a surface: a small cluster, flat against heaped", "metal": "Mo", "atoms": 5, "substrate": "bare TiC(100)", "series": ["Mo clusters on bare TiC(100), by the number of atoms", "Clusters of 5 atoms on bare TiC(100), by the metal", "Clusters of 5 Mo atoms, by the substrate"], "slab": "The slab was cut from the bulk crystal, with 4 atomic layers. The lowest 2 are held at the bulk's places. Its cell has 104 atoms. ", "method": "Plane-wave PAW DFT, with a dipole correction, a 3×3 k-mesh and 0.15 eV of Gaussian smearing, from which the energies are extrapolated to none. r²SCAN+rVV10 (cutoff 450 eV) chose the structures. RPBE (420 eV) and PBEsol (420 eV) relaxed those again wherever they give a value, with no wider search. All are on r²SCAN+rVV10's lattice. In the DFT code each final energy had a search for lower electronic states with collinear spins, which doesn't try every magnetic order. There is no spin–orbit, zero-point or thermal term, and no vibrations were calculated. The free atom is in each method's lowest state, which needn't be the real atom's.", "search": "The learned potentials PET-MAD-S v1.6.0 and PET-OMat-S v1.0.0 (with D3) and a third one relaxed 470 random, grown and altered starts, and any that split or came within 4.3 Å of its periodic image was dropped. r²SCAN+rVV10 at 450 eV on a 2×2 k-mesh shifted off Γ began to relax 28 of their low structures, and went on with 7, of which 3 had the full settings. A potential also chose some of the relaxations' steps, but every structure here ends on DFT's own forces (at most 0.06 eV/Å, or 0.08 in the other relaxed methods).", "definitions": "A cluster is heaped if an atom sits on top of others, or stands over 1.2 Å above one and clearly further from the slab, so an upright one counts. Any other is called flat, and can be tilted, puckered or even three-dimensional. Either may be a saddle. One under which a bond of the slab has parted counts apart, as reacted. Reactions, alloying and defects weren't searched for. But for their difference, the energies are of the lower of flat and heaped, and a positive binding is a gain.", "known_errors": "This method missed our own marks against measurements. In r²SCAN+rVV10, dimers' binding on metals had a median error of 47% (0.09 eV; always guessing the measured median gives 34%), too strong in 6 of 14, with the right sign in 10 of 11 changes over 0.1 eV. Lone atoms' binding, nearly all on metals, had a median error of 26% (0.53 eV; always guessing the measured median gives 15%), too strong in 21 of 26, with the right sign in 48 of 62 changes over 0.1 eV. Whether the flat cluster of six is the lower gave the observed wetting in 50 of 59 pairs, and wrongly said 'wets' in 9 and 'does not wet' in 0, while guessing that metals alone are wetted gets 50. No nitride, silica or passivated face was among these. A search of twice the effort from another seed, on 25 random pairs of this sort, ended over 0.1 eV lower for 8 of 129 structures and as much higher for 1 (by at most 1.2 eV, or 11% of that one's binding against free atoms). It found 6 forms that the first hadn't, and missed 3. With a denser mesh (and a metal one layer thicker) or a wider sheet, the binding per atom of 12 clusters of four against free atoms moved by at most 0.09 eV (2%). Heaped less flat moved by at most 0.11 eV (10% of its mean size), but for one case whose new search missed the lowest heap, by 2.0 eV.", "doubts": ["Some of these results are doubtful; see the notes after them."], "energies_eV": {"heaped less flat, for the whole cluster (positive if flat is lower)": {"r²SCAN+rVV10": -0.12, "RPBE": -0.38, "PBEsol": -0.23}, "binding per atom, against lone adatoms": {"r²SCAN+rVV10": 1.06, "RPBE": 1.07, "PBEsol": 1.13}, "binding of the last atom, against a lone adatom": {"r²SCAN+rVV10": 0.61, "RPBE": 0.81, "PBEsol": 0.73}, "energy per atom over the bulk metal": {"r²SCAN+rVV10": 1.63, "RPBE": 1.42, "PBEsol": 1.55}, "binding per atom, against free atoms": {"r²SCAN+rVV10": 4.36, "RPBE": 4.23, "PBEsol": 5.57}, "binding against two clusters, of 3 and 2 atoms": {"r²SCAN+rVV10": 2.48, "RPBE": 2.31, "PBEsol": 2.38}}, "agreement_on_the_sign": {"heaped less flat, for the whole cluster (positive if flat is lower)": "all 3 methods agree", "binding per atom, against lone adatoms": "all 3 methods agree"}, "structures_in_r²SCAN+rVV10": {"surface_cell_ang": [[11.02, 0.0], [0.0, 11.02]], "flat": {"shape": "planar", "raised_atoms": 0, "distances_between_neighbours_ang": [2.27, 2.43, 2.43, 2.46, 2.69, 2.97], "each_atom's_nearest_in_the_slab_ang": ["C 2.04", "C 2.06", "C 2.02", "C 1.96", "C 1.95"], "heights_over_the_clean_slab's_highest_atom_but_H_ang": [2.04, 2.09, 2.01, 2.03, 1.86], "largest_move_of_a_slab_atom_but_H_ang": 0.17, "bader_charge_e": 1.03, "atoms'_Hirshfeld_moments_muB": [0.8, 0.9, 0.1, 1.6, 0.2], "moment_of_the_cell_muB": 4.2, "work_function_eV": 3.76, "binding_within_the_cluster_lifted_off_and_frozen_eV": 8.64, "binding_of_that_frozen_cluster_to_the_slab_eV": 13.04, "distance_to_its_periodic_image_ang": 6.7, "atoms_from_its_middle_ang": ["Mo 0.93 0.93 0.03", "Mo -2.01 0.49 0.08", "Mo -0.94 2.49 0.01", "Mo 2.05 -2.57 0.02", "Mo -0.04 -1.33 -0.15"], "nearest_slab_atoms_ang": ["C -0.19 -1.42 -2.09", "C 2.38 -3.07 -1.85", "C -1.02 2.88 -1.97", "C 1.55 1.16 -1.90", "C -2.71 0.30 -1.84", "Ti -0.59 0.72 -2.18", "Ti 2.02 -0.92 -2.14", "Ti 0.22 -3.57 -2.09", "Ti -3.19 2.46 -2.08", "Ti 1.14 3.33 -2.09", "Ti -2.35 -1.87 -2.11", "Ti 4.55 -2.66 -2.10", "Ti -1.46 5.00 -2.13"]}, "heaped": {"shape": "three-dimensional", "raised_atoms": 1, "distances_between_neighbours_ang": [2.49, 2.49, 2.49, 2.49, 2.5, 2.5, 2.51, 2.51], "each_atom's_nearest_in_the_slab_ang": ["C 1.99", "Ti 3.85", "C 1.99", "C 1.99", "C 1.99"], "heights_over_the_clean_slab's_highest_atom_but_H_ang": [2.04, 3.79, 2.04, 2.04, 2.04], "largest_move_of_a_slab_atom_but_H_ang": 0.11, "bader_charge_e": 1.02, "atoms'_Hirshfeld_moments_muB": [0.0, 0.0, 0.0, 0.0, 0.0], "moment_of_the_cell_muB": 0.0, "work_function_eV": 3.76, "binding_within_the_cluster_lifted_off_and_frozen_eV": 9.75, "binding_of_that_frozen_cluster_to_the_slab_eV": 12.05, "distance_to_its_periodic_image_ang": 7.6, "atoms_from_its_middle_ang": ["Mo 1.74 0.35 -0.35", "Mo 0.00 0.00 1.40", "Mo -0.35 1.74 -0.35", "Mo -1.74 -0.35 -0.35", "Mo 0.35 -1.74 -0.35"], "nearest_slab_atoms_ang": ["C 2.16 0.43 -2.29", "C -2.16 -0.43 -2.29", "C -0.43 2.16 -2.29", "C 0.43 -2.16 -2.29", "Ti 0.00 0.00 -2.45", "Ti 1.75 2.63 -2.47", "Ti -2.63 1.76 -2.47", "Ti -1.75 -2.63 -2.47", "Ti 2.63 -1.75 -2.47", "Ti 4.29 0.87 -2.51", "Ti -4.29 -0.87 -2.51", "Ti -0.87 4.29 -2.51", "Ti 0.87 -4.29 -2.51"]}}, "lone_adatom": {"binding_against_the_free_atom_eV": {"r²SCAN+rVV10": 3.3, "RPBE": 3.16, "PBEsol": 4.44}, "in_r²SCAN+rVV10": {"each_atom's_nearest_in_the_slab_ang": ["C 1.94, C 1.94"], "heights_over_the_clean_slab's_highest_atom_but_H_ang": [1.61], "largest_move_of_a_slab_atom_but_H_ang": 0.33, "bader_charge_e": 0.59, "atoms'_Hirshfeld_moments_muB": [0.0], "moment_of_the_cell_muB": 0.0, "work_function_eV": 3.85}}, "free_atom's_unpaired_electrons": {"r²SCAN+rVV10": 6.0, "RPBE": 6.0, "PBEsol": 6.0}, "bulk_metal_cohesive_energy_eV": {"r²SCAN+rVV10": 5.99, "RPBE": 5.65, "PBEsol": 7.12}, "clean_slab_in_r²SCAN+rVV10": {"work_function_eV": 4.5}, "other_runs": "Those of the lone adatom, the clean slab and the other references are in this pair's record of two atoms, and each smaller cluster's in its own.", "notes_on_the_results": {"doubts": ["With 3 Mo a reacted structure lies lower in r²SCAN+rVV10, so the intact ones that the energies use are only metastable.", "The program questioned the state or energy of the flat cluster in r²SCAN+rVV10 (reoriented_spins)."]}, "run_times": ["relaxations with a learned potential, and not DFT, 5 runs (109 atoms): 1 to 24 s each on one shared H100.", "search for a cluster's structures on the learned potential PET-MAD-S v1.6.0 (109 atoms): 920 s on 8 vCPUs (AMD EPYC).", "search for a cluster's structures on the learned potential PET-OMat-S v1.0.0 (109 atoms): 587 s on 8 vCPUs (AMD EPYC).", "r²SCAN+rVV10 points of a first look at a cluster, in the DFT code, 13 runs (109 atoms): 127 to 379 s each on 16 vCPUs (AMD EPYC, Intel Xeon).", "r²SCAN+rVV10 points of a first look at a cluster (first steps chosen on PET-MAD-S v1.6.0, corrected to them), in the DFT code, 8 runs (109 atoms): 135 to 356 s each on 16 vCPUs (AMD EPYC, Intel Xeon).", "r²SCAN+rVV10 points of a first look at a cluster (first steps chosen on PET-OMat-S v1.0.0, corrected to them), in the DFT code, 7 runs (109 atoms): 173 to 362 s each on 16 vCPUs (AMD EPYC, Intel Xeon).", "r²SCAN+rVV10 points that relax a cluster (first steps chosen on PET-OMat-S v1.0.0, corrected to them), in the DFT code (109 atoms): 330 s on 16 vCPUs (Intel Xeon).", "r²SCAN+rVV10 points that relax a cluster (first steps chosen on PET-MAD-S v1.6.0, corrected to them), in the DFT code (109 atoms): 148 s on 8 vCPUs (AMD EPYC).", "r²SCAN+rVV10 points that relax a cluster, in the DFT code (109 atoms): 277 s on 16 vCPUs (AMD EPYC).", "r²SCAN+rVV10 points that relax a cluster (first steps chosen on PET-OMat-S v1.0.0, corrected to them), in the DFT code (109 atoms): 412 s on 8 vCPUs (Intel Xeon).", "r²SCAN+rVV10 points that relax a cluster, with the search for lower states (first steps chosen on PET-OMat-S v1.0.0, corrected to them), in the DFT code (109 atoms): 607 s on 32 vCPUs (AMD EPYC).", "r²SCAN+rVV10 points that relax a cluster, with the search for lower states, in the DFT code (109 atoms): 1,168 s on 32 vCPUs (AMD EPYC).", "r²SCAN+rVV10 points that relax a cluster, with the search for lower states (first steps chosen on PET-MAD-S v1.6.0, corrected to them), in the DFT code (109 atoms): 572 s on 32 vCPUs (AMD EPYC).", "RPBE points that relax a cluster, with the search for lower states (first steps chosen on PET-OMat-S v1.0.0, corrected to them), in the DFT code (109 atoms): 743 s on 32 vCPUs (Intel Xeon).", "PBEsol points that relax a cluster, with the search for lower states (first steps chosen on PET-OMat-S v1.0.0, corrected to them), in the DFT code (109 atoms): 733 s on 32 vCPUs (AMD EPYC).", "r²SCAN+rVV10 single points of a cluster lifted off its slab, with the search for lower states, in the DFT code, 2 runs (5 atoms): 313 to 909 s each on 8 vCPUs (Intel Xeon).", "RPBE points that relax a cluster, with the search for lower states (first steps chosen on PET-MAD-S v1.6.0, corrected to them), in the DFT code (109 atoms): 213 s on 32 vCPUs (AMD EPYC).", "PBEsol points that relax a cluster, with the search for lower states (first steps chosen on PET-MAD-S v1.6.0, corrected to them), in the DFT code (109 atoms): 605 s on 32 vCPUs (Intel Xeon)."]}